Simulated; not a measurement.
{"material": "amorphous Si₁₅Se₈₅", "family": "chalcogenide glasses", "design": {"Ge": 0, "As": 0, "Sb": 0, "Si": 15, "Ga": 0, "chalcogens": {"Se": 100}}, "nominal_atomic_percent": {"Si": 15, "Se": 85.0}, "method": "One small cell of this glass, which a learned potential quenched from the melt. r²SCAN-D3 in the DFT code relaxed the atoms without spin, in a cell whose volume the potential had set, and HSE06 was run on the result. A gap lies between a cell's highest filled and lowest empty levels at Γ. The gap without tail states leaves about four orbitals per hundred atoms out of each band. The formation energy is from the elements' crystals, with no correction. The quench is many orders of magnitude faster than any real melt's, and the glass has no hydrogen or pores, so a deposited film may be denser or lighter. This composition may crystallise or unmix when it is really melted. In tests r²SCAN-D3 lowered the potential's resting cells by 20 to 75 meV/atom, so the potential's structures are approximate.", "check_against_measurements": "None of these values has been checked against measurements.", "atoms_in_the_cell": {"Se": 68, "Si": 12}, "shows_crystalline_order": false, "formation_energy_ev_per_atom": -0.133, "r2scan_gap_ev": 1.459, "r2scan_gap_without_tail_states_ev": 1.862, "hse06_gap_ev": 2.083, "hse06_gap_without_tail_states_ev": 2.508, "relaxation": {"converged": true, "steps": 23, "energy_change_ev": -3.835, "largest_force_left_ev_per_angstrom": 0.034}, "structure_from_the_learned_potential": {"cubic_cell_side_angstrom": 13.752, "positions_angstrom": {"Se": [[10.01, 8.478, 3.607], [10.553, 2.751, 8.724], [4.812, 10.037, 3.949], [8.785, 6.756, 13.068], [10.433, 7.187, 8.924], [13.022, 10.554, 1.803], [10.462, 9.147, 10.198], [8.7, 4.353, 2.173], [9.911, 9.995, 0.088], [7.733, 11.771, 2.191], [1.648, 11.38, 8.507], [12.135, 7.595, 7.326], [3.994, 5.24, 4.912], [0.532, 10.2, 10.222], [4.655, 12.385, 4.13], [1.927, 4.396, 8.68], [1.102, 9.386, 2.712], [6.179, 5.257, 9.752], [9.265, 12.991, 8.673], [3.437, 6.635, 0.919], [7.754, 8.002, 3.069], [6.532, 10.498, 7.197], [3.871, 8.055, 7.383], [3.651, 2.837, 10.908], [0.209, 8.953, 4.859], [3.255, 12.695, 6.012], [4.626, 1.671, 12.738], [4.181, 12.072, 1.084], [7.833, 4.985, 8.08], [3.361, 11.903, 12.616], [12.438, 7.482, 12.491], [4.717, 4.701, 1.304], [4.747, 2.75, 7.516], [2.008, 5.964, 12.948], [11.308, 7.093, 2.175], [9.419, 4.469, 4.391], [11.02, 13.039, 7.116], [1.156, 5.334, 6.607], [11.444, 13.428, 2.57], [2.303, 13.332, 9.633], [11.332, 3.028, 4.35], [6.091, 9.22, 13.591], [13.71, 2.128, 10.453], [7.036, 12.712, 12.489], [12.036, 2.595, 0.662], [1.294, 0.333, 1.313], [4.664, 13.16, 9.539], [7.941, 1.67, 6.303], [3.829, 1.768, 3.483], [0.393, 1.169, 4.932], [0.055, 4.451, 10.094], [8.574, 2.013, 1.997], [11.699, 10.773, 7.153], [8.215, 10.703, 5.554], [12.573, 5.33, 6.763], [13.648, 6.137, 0.272], [6.353, 4.728, 4.74], [8.145, 9.496, 10.538], [1.228, 7.984, 9.825], [1.153, 12.671, 4.955], [12.498, 13.009, 12.73], [12.222, 10.551, 4.858], [3.564, 8.196, 9.712], [11.413, 1.646, 10.63], [1.233, 3.99, 2.601], [13.749, 11.086, 13.379], [7.277, 1.723, 10.293], [6.207, 8.187, 7.216]], "Si": [[3.46, 3.978, 3.079], [5.538, 3.067, 9.622], [7.064, 10.121, 3.637], [6.697, 3.554, 6.682], [4.936, 13.34, 11.805], [8.206, 8.94, 12.761], [8.664, 1.45, 8.461], [10.809, 1.853, 2.437], [1.573, 1.786, 3.07], [10.623, 7.835, 0.111], [12.798, 0.469, 0.911], [6.285, 11.411, 0.462]]}}, "structure_relaxed_by_dft": {"cubic_cell_side_angstrom": 13.752, "positions_angstrom": {"Se": [[9.617, 8.281, 3.666], [10.556, 2.643, 8.363], [4.588, 9.949, 3.72], [8.997, 6.414, 12.938], [11.516, 7.135, 9.634], [13.674, 9.464, 1.338], [10.8, 9.235, 10.257], [8.923, 4.096, 2.099], [9.857, 9.725, 0.069], [7.397, 11.586, 1.831], [1.02, 11.884, 8.333], [11.437, 7.207, 7.212], [4.139, 5.448, 4.875], [0.408, 10.574, 10.188], [4.539, 12.342, 3.894], [1.998, 5.074, 8.861], [0.843, 10.858, 3.098], [6.039, 5.333, 9.865], [9.082, 12.975, 8.906], [3.375, 6.919, 0.973], [7.372, 7.822, 2.882], [6.607, 10.664, 6.969], [3.89, 8.196, 7.342], [3.652, 2.697, 10.996], [0.159, 9.643, 4.94], [3.49, 12.734, 5.916], [4.663, 1.33, 12.623], [3.942, 11.405, 0.553], [7.723, 5.028, 8.233], [3.314, 11.489, 12.033], [12.589, 7.484, 12.764], [4.816, 5.074, 1.237], [4.644, 2.926, 7.552], [2.022, 6.077, 13.003], [11.051, 6.908, 2.368], [9.458, 4.481, 4.349], [11.352, 12.784, 8.181], [1.043, 5.377, 6.579], [11.733, 13.399, 3.09], [2.293, 13.648, 9.212], [11.216, 2.886, 4.545], [6.15, 8.774, 13.165], [13.519, 2.394, 10.511], [6.92, 12.378, 12.169], [11.957, 2.338, 0.828], [1.455, 0.408, 1.448], [4.636, 13.159, 9.217], [7.869, 1.742, 6.341], [4.157, 1.992, 3.207], [0.912, 1.623, 5.13], [0.285, 4.773, 10.296], [8.511, 1.767, 2.219], [11.403, 10.569, 7.413], [8.104, 10.69, 5.17], [12.539, 5.172, 6.878], [13.653, 5.637, 0.102], [6.403, 4.679, 4.695], [8.426, 9.17, 10.365], [1.267, 8.417, 9.729], [1.223, 13.053, 5.344], [12.47, 12.694, 13.222], [11.653, 10.351, 5.076], [3.572, 8.635, 9.701], [11.241, 2.569, 10.67], [1.395, 4.15, 2.702], [0.418, 11.049, 13.502], [7.276, 1.795, 10.27], [6.172, 8.343, 7.333]], "Si": [[3.664, 4.219, 3.014], [5.482, 3.131, 9.665], [6.828, 9.974, 3.369], [6.625, 3.631, 6.727], [4.843, 13.075, 11.489], [8.335, 8.566, 12.56], [8.644, 1.411, 8.454], [10.758, 1.658, 2.662], [1.866, 1.94, 3.086], [10.65, 7.617, 0.229], [12.929, 0.311, 1.241], [6.119, 10.97, 0.035]]}}, "run_times": ["a learned potential's quench at 0.5 K/ps in LAMMPS, 4 melts to a run, 4 runs (400 atoms): 3,991 to 6,416 s each on 4 vCPUs (AMD EPYC).", "a learned potential's quench of 6 small cells in LAMMPS (80 atoms): 275 s on 4 vCPUs (AMD EPYC).", "r²SCAN-D3 relaxation, 6 runs (80 atoms): 206 to 676 s each on 16 vCPUs (AMD EPYC, Intel Xeon).", "r²SCAN-D3 single point, 6 runs (80 atoms): 11 to 29 s each on 16 vCPUs (AMD EPYC, Intel Xeon).", "HSE06 single point, 6 runs (80 atoms): 35 to 55 s each on 16 vCPUs (AMD EPYC, Intel Xeon)."]}